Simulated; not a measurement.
{"material": "Pm-3m CsAu(100) on I4/mmm Sr₃Ti₂O₇(001)", "family": "junctions of semiconductors and insulators", "design": {"substrate": "Sr3Ti2O7", "film": "CsAu", "fit": 1}, "method": "One abrupt interface between two stoichiometric slabs in vacuum, at 0 K, with the film strained to the substrate. Indices are on the axes of each space group's standard setting. Each crystal was relaxed beforehand in r²SCAN+rVV10 in VASP. The learned potential PET-MAD ranked its faces and endings, and with D3 chose the arrangement, and but for magnetic metals and some other magnets set the film's thinning and inner displacements and each slab's far face, which DFT holds as they are. r²SCAN+rVV10 in our DFT code (PAW, 480 eV, dipole correction) relaxed up to 6 Å on each side of the interface, and the same atoms of each slab alone, for up to three pairs of endings. The values are those of the pair with the highest work of separation less the cost of its two cuts, which is the potential's less what the bare slabs gain in DFT. Band edges are those of the unstrained bulk crystals in HSE06, plus any spin–orbit shift from r²SCAN in VASP, lined up by the atoms' potentials in each slab's middle, and followed to the interface along any field there.", "check_against_measurements": {"summary": "The valence offsets were compared with published measurements on 103 pairs, whatever face was measured, and the conduction offsets on 40, many of them derived from measured gaps. They were 0.91 and 0.93 eV off (root mean square). Half of the valence offsets were within 0.38 eV, but 19 missed by over 1 eV, and the worst by 3.9 eV. Sorted afterwards, those with a face that is said to be made neutral by a partly filled plane, or with a warning of a field, did no better than predicting no change, and those with a gap of over 6 eV were about 1.2 eV off. The work and the dipole are unchecked. About a fifth of the library was added after this comparison: most of its magnets, ordered alloys and semimetals, every crystal of over 24 atoms, and those with Pr, Nd or a noble gas.", "properties": {"valence offset": {"bar": "missed, with a mean error in a change of 0.92 eV, against a bar of 0.35 and 1.76 for predicting no change", "least_change_taken_as_resolved": "0.95 eV"}, "conduction offset": {"bar": "missed, with a mean error in a change of 0.70 eV, against a bar of 0.35 and 1.42 for predicting no change", "least_change_taken_as_resolved": "0.95 eV"}}}, "known_limit": "Our DFT code often warns that a k-mesh, which is shifted off Γ, lacks the crystal's symmetry. For 107 bulk crystals with that warning, the HSE06 gaps were within 0.1 eV of VASP's. Its effect on the slabs is untested.", "warnings": ["Nothing tests how far the two crystals would react in time, or whether this interface could be grown. Other faces, endings or oxygen contents can give very different values."], "caution": "Some of these results are doubtful; see the notes after them.", "substrate": {"formula": "Sr3Ti2O7", "space_group": "I4/mmm", "lattice_lengths_A": [3.896, 3.896, 20.329], "face": "(001)", "cells_in_the_ending": 1, "outer_planes_before_relaxing": "SrO, TiO₂ at 2.0 Å", "on_the_relaxed_bare_face": "each element's outermost atom lies at a depth of 0.0 Å for O, 0.2 Å for Sr and 1.9 Å for Ti", "hse06_gap_eV": 3.45, "r2scan_rvv10_gap_without_spin_orbit_coupling_eV": 2.35, "spin_orbit_coupling_included": true, "bare_ionisation_energy_eV": 4.75, "bare_electron_affinity_eV": 1.3}, "film": {"formula": "CsAu", "space_group": "Pm-3m", "lattice_lengths_A": [4.21, 4.21, 4.21], "face": "(100)", "cells_in_the_ending": 2, "outer_planes_before_relaxing": "Au, Cs₂ at 2.1 Å", "on_the_relaxed_bare_face": "each element's outermost atom lies at a depth of 0.0 Å for Au and 1.6 Å for Cs", "note": "The lattice lengths are the unstrained crystal's, and the bare levels the strained film's.", "hse06_gap_eV": 1.07, "r2scan_rvv10_gap_without_spin_orbit_coupling_eV": 1.21, "spin_orbit_coupling_included": true, "bare_ionisation_energy_eV": 4.81, "bare_electron_affinity_eV": 3.74}, "fit": "4 cells of CsAu(100) on 5 of Sr₃Ti₂O₇(001), with [010] along [2-10], in 75.9 Å² and 168 atoms; the film is strained by +3.5% and +3.5% in the plane and −2.9% along its normal", "values": {"valence_offset_eV": 0.77, "conduction_offset_eV": -1.61, "work_of_separation_J_per_m2": 0.33, "shortest_distance_across_A": 3.13, "interface_dipole_eV": 0.83, "alignment": "straddling (type I), with the lower conduction edge in CsAu and the higher valence edge in CsAu"}, "standard_errors": {}, "definitions": {"valence_offset_eV": "The film's valence edge less the substrate's.", "conduction_offset_eV": "The film's conduction edge less the substrate's.", "work_of_separation_J_per_m2": "The energy to part the interface into two relaxed slabs, with the film still strained.", "shortest_distance_across_A": "The shortest distance between an atom of the substrate and one of the film.", "interface_dipole_eV": "How far joining raises the film's levels against the substrate's, from where a common vacuum level puts them."}, "search": ["the learned potential PET-MAD, with D3's dispersion, relaxed 32 placings of 2 pairs of endings, and has a work of separation of 0.34 J/m² for this one", "Sr₃Ti₂O₇ ends, before relaxing and in one cell of its face, in SrO, TiO₂ at 2.0 Å", "CsAu(100) is made neutral by a partly filled outer plane, and ends, before relaxing and in 2 cells of its face, in Au, Cs₂ at 2.1 Å"], "other_endings": ["in the same DFT with CsAu ending in Cs, Au₂ at 2.1 Å, which ranks 0.11 J/m² behind: valence offset +2.32 eV, conduction offset −0.06 eV, dipole −0.37 eV and work of separation 0.21 J/m², with a bare ionisation energy of 2.07 eV for CsAu and Cs–O nearest across (its joined cell's furthest atom, of Cs, moved 0.59 Å)"], "bonding": "shortest distance across 3.13 Å (Au–O, the film's atom first); contacts within 1.17 times their covalent radii and 0.7 Å of both atoms' shortest: Au–Sr 5.3 per nm² at 3.26–3.41 Å", "structure": {"cell_A": [[3.896, 7.792, 0.0], [-7.792, 3.896, 0.0], [0.0, 0.0, 57.6]], "symbols": "O Sr Ti O O Sr O O O Ti Sr O O Sr Ti O O Sr O O O Ti Sr O O Sr Ti O O Sr O O O Ti Sr O O Sr Ti O O Sr O O O Ti Sr O O Sr Ti O O Sr O O O Ti Sr O O Sr Ti O O Sr O O O Ti Sr O O Sr Ti O O Sr O O O Ti Sr O O Sr Ti O O Sr O O O Ti Sr O O Sr Ti O O Sr O O O Ti Sr O O Sr Ti O O Sr O O O Ti Sr O Au Cs Cs Au Au Cs Cs Au Au Cs Cs Au Au Cs Cs Au Au Cs Cs Au Au Cs Cs Au Au Cs Cs Au Au Cs Cs Au Au Cs Cs Au Au Cs Cs Au Au Cs Cs Au Au Cs Cs Au", "substrate_atoms": 120, "positions_from_the_learned_potential_A": [[-0.0, 7.79, 6.89], [-1.94, 5.85, 7.09], [-3.89, 3.9, 8.8], [-0.0, 5.84, 8.84], [-1.95, 7.79, 8.84], [-1.94, 5.85, 10.82], [-3.9, 3.89, 10.81], [-3.9, 5.84, 12.75], [-1.95, 3.9, 12.75], [-3.9, 3.9, 12.78], [-1.95, 5.84, 14.54], [-3.9, 3.9, 14.73], [-1.95, 5.84, 17.02], [-3.9, 3.9, 17.21], [-1.95, 5.84, 18.98], [-1.95, 7.79, 19.01], [-0.0, 5.84, 19.01], [-3.9, 3.9, 20.94], [-1.97, 5.82, 20.94], [-1.95, 3.9, 22.98], [-3.9, 5.84, 22.92], [-1.95, 5.86, 22.94], [-3.9, 3.89, 24.67], [-1.91, 5.99, 24.82], [-3.9, 3.89, 6.89], [-1.94, 9.74, 7.09], [-3.89, 7.79, 8.8], [-0.0, 9.74, 8.84], [-5.85, 3.89, 8.84], [-1.94, 9.74, 10.82], [-3.9, 7.79, 10.81], [-3.9, 9.74, 12.75], [-1.95, 7.79, 12.75], [-3.9, 7.79, 12.78], [-1.95, 9.74, 14.54], [-3.9, 7.79, 14.73], [-1.95, 9.74, 17.02], [-3.9, 7.79, 17.21], [-1.95, 9.74, 18.98], [-5.84, 3.9, 19.01], [-0.0, 9.74, 19.01], [-3.9, 7.79, 20.94], [-1.96, 9.77, 20.94], [-1.95, 7.81, 22.85], [-3.9, 9.74, 22.98], [-1.94, 9.74, 22.95], [-3.89, 7.81, 24.69], [-1.83, 9.73, 24.85], [-3.9, 7.79, 6.89], [-5.84, 5.85, 7.09], [-7.79, 3.9, 8.8], [-3.9, 5.84, 8.84], [1.95, 3.89, 8.84], [-5.84, 5.85, 10.82], [3.89, 7.79, 10.81], [0.0, 1.95, 12.75], [-5.84, 3.9, 12.75], [0.0, 0.0, 12.78], [-5.84, 5.84, 14.54], [-7.79, 3.9, 14.73], [-5.84, 5.84, 17.02], [0.0, 0.0, 17.21], [-5.84, 5.84, 18.98], [1.95, 3.9, 19.01], [-3.9, 5.84, 19.01], [-7.79, 3.9, 20.94], [-5.84, 5.84, 20.95], [-5.84, 3.9, 22.92], [0.01, 1.96, 22.92], [-5.85, 5.85, 22.97], [-3.9, 11.68, 24.67], [-5.84, 5.83, 24.89], [3.89, 7.79, 6.89], [1.96, 5.85, 7.09], [0.01, 3.9, 8.8], [-3.9, 9.74, 8.84], [1.95, 7.79, 8.84], [1.95, 5.85, 10.82], [-0.0, 3.89, 10.81], [0.0, 5.84, 12.75], [-5.84, 7.79, 12.75], [0.0, 3.9, 12.78], [1.95, 5.84, 14.54], [0.0, 3.9, 14.73], [1.95, 5.84, 17.02], [0.0, 3.9, 17.21], [1.95, 5.84, 18.98], [1.95, 7.79, 19.01], [-3.9, 9.74, 19.01], [-0.0, 3.89, 20.94], [1.97, 5.82, 20.94], [-5.83, 7.79, 22.92], [-0.01, 5.84, 22.83], [1.93, 5.84, 22.94], [-0.02, 3.92, 24.69], [1.8, 5.84, 24.83], [-0.0, 3.89, 6.89], [-1.94, 1.95, 7.09], [0.01, 7.79, 8.8], [-0.0, 1.95, 8.84], [-1.95, 3.89, 8.84], [-1.94, 1.95, 10.82], [-0.0, 7.79, 10.81], [-3.9, 1.95, 12.75], [1.95, 7.79, 12.75], [0.0, 7.79, 12.78], [-1.95, 1.95, 14.54], [0.0, 7.79, 14.73], [-1.95, 1.95, 17.02], [0.0, 7.79, 17.21], [-1.95, 1.95, 18.98], [-1.95, 3.9, 19.01], [-0.0, 1.95, 19.01], [0.0, 7.79, 20.93], [-1.92, 1.97, 20.95], [1.95, 7.78, 22.86], [-3.88, 1.95, 22.87], [-1.95, 1.94, 22.95], [-0.0, 7.78, 24.64], [-1.94, 1.83, 24.85], [-0.25, 8.07, 50.71], [-5.12, 3.19, 49.14], [-1.21, 1.25, 49.14], [-0.25, 8.06, 47.01], [-4.15, 10.01, 47.13], [-5.12, 3.19, 45.06], [-1.22, 1.25, 45.06], [-0.25, 8.06, 43.02], [-4.14, 10.01, 43.02], [-5.12, 3.19, 40.97], [-1.22, 1.25, 40.97], [-0.25, 8.06, 38.93], [-4.14, 10.01, 38.93], [-5.12, 3.19, 36.89], [-1.22, 1.25, 36.89], [-0.25, 8.06, 34.84], [-4.14, 10.01, 34.84], [-5.12, 3.19, 32.8], [-1.22, 1.25, 32.8], [-0.22, 8.11, 30.66], [-4.12, 10.05, 30.72], [-5.13, 3.14, 28.65], [-1.25, 1.27, 28.63], [-4.21, 9.91, 27.43], [-6.09, 6.12, 50.71], [0.73, 5.14, 49.14], [-3.16, 7.09, 49.14], [-6.1, 6.11, 47.01], [-2.2, 4.17, 47.13], [0.73, 5.14, 45.06], [-3.17, 7.09, 45.06], [-6.09, 6.12, 43.02], [-2.19, 4.17, 43.02], [0.73, 5.14, 40.97], [-3.17, 7.09, 40.97], [-6.09, 6.12, 38.93], [-2.19, 4.17, 38.93], [0.73, 5.14, 36.89], [-3.17, 7.09, 36.89], [-6.09, 6.12, 34.84], [-2.19, 4.17, 34.84], [0.73, 5.14, 32.8], [-3.17, 7.09, 32.8], [-6.13, 6.05, 30.62], [-2.22, 4.12, 30.71], [0.73, 5.15, 28.9], [-3.16, 7.07, 28.89], [-2.14, 4.26, 27.42]], "relaxed_positions_A": [[-0.0, 7.79, 6.89], [-1.94, 5.85, 7.09], [-3.89, 3.9, 8.8], [-0.0, 5.84, 8.84], [-1.95, 7.79, 8.84], [-1.94, 5.85, 10.82], [-3.9, 3.89, 10.81], [-3.9, 5.84, 12.75], [-1.95, 3.9, 12.75], [-3.9, 3.9, 12.78], [-1.95, 5.84, 14.54], [-3.9, 3.9, 14.73], [-1.95, 5.84, 17.02], [-3.9, 3.9, 17.21], [-1.95, 5.84, 18.98], [-1.95, 7.79, 19.01], [0.0, 5.84, 19.01], [-3.9, 3.9, 20.94], [-1.98, 5.83, 20.95], [-1.95, 3.9, 22.98], [-3.9, 5.84, 22.93], [-1.95, 5.86, 22.94], [-3.89, 3.89, 24.66], [-1.93, 6.0, 24.84], [-3.9, 3.89, 6.89], [-1.94, 9.74, 7.09], [-3.89, 7.79, 8.8], [-0.0, 9.74, 8.84], [-5.85, 3.89, 8.84], [-1.94, 9.74, 10.82], [-3.9, 7.79, 10.81], [-3.9, 9.74, 12.75], [-1.95, 7.79, 12.75], [-3.9, 7.79, 12.78], [-1.95, 9.74, 14.54], [-3.9, 7.79, 14.73], [-1.95, 9.74, 17.02], [-3.9, 7.79, 17.21], [-1.95, 9.74, 18.98], [-5.84, 3.9, 19.01], [0.0, 9.74, 19.01], [-3.9, 7.79, 20.94], [-1.97, 9.77, 20.95], [-1.96, 7.81, 22.85], [-3.9, 9.74, 22.98], [-1.94, 9.75, 22.95], [-3.89, 7.81, 24.67], [-1.83, 9.74, 24.86], [-3.9, 7.79, 6.89], [-5.84, 5.85, 7.09], [-7.79, 3.9, 8.8], [-3.9, 5.84, 8.84], [1.95, 3.89, 8.84], [-5.84, 5.85, 10.82], [3.89, 7.79, 10.81], [0.0, 1.95, 12.75], [-5.84, 3.9, 12.75], [0.0, 0.0, 12.78], [-5.84, 5.84, 14.54], [-7.79, 3.9, 14.73], [-5.84, 5.84, 17.02], [0.0, 0.0, 17.21], [-5.84, 5.84, 18.98], [1.95, 3.9, 19.01], [-3.9, 5.84, 19.01], [-7.79, 3.9, 20.94], [-5.84, 5.85, 20.96], [-5.86, 3.9, 22.92], [0.0, 1.96, 22.92], [-5.85, 5.85, 22.96], [-3.9, 11.68, 24.66], [-5.85, 5.84, 24.9], [3.89, 7.79, 6.89], [1.96, 5.85, 7.09], [0.01, 3.9, 8.8], [-3.9, 9.74, 8.84], [1.95, 7.79, 8.84], [1.95, 5.85, 10.82], [-0.0, 3.89, 10.81], [0.0, 5.84, 12.75], [-5.84, 7.79, 12.75], [0.0, 3.9, 12.78], [1.95, 5.84, 14.54], [0.0, 3.9, 14.73], [1.95, 5.84, 17.02], [0.0, 3.9, 17.21], [1.95, 5.84, 18.98], [1.95, 7.79, 19.01], [-3.9, 9.74, 19.01], [-0.0, 3.89, 20.94], [1.97, 5.83, 20.95], [-5.84, 7.79, 22.92], [-0.02, 5.84, 22.84], [1.93, 5.84, 22.95], [-0.02, 3.91, 24.67], [1.79, 5.85, 24.85], [-0.0, 3.89, 6.89], [-1.94, 1.95, 7.09], [0.01, 7.79, 8.8], [-0.0, 1.95, 8.84], [-1.95, 3.89, 8.84], [-1.94, 1.95, 10.82], [-0.0, 7.79, 10.81], [-3.9, 1.95, 12.75], [1.95, 7.79, 12.75], [0.0, 7.79, 12.78], [-1.95, 1.95, 14.54], [0.0, 7.79, 14.73], [-1.95, 1.95, 17.02], [0.0, 7.79, 17.21], [-1.95, 1.95, 18.98], [-1.95, 3.9, 19.01], [0.0, 1.95, 19.01], [-0.0, 7.79, 20.93], [-1.93, 1.97, 20.95], [1.95, 7.78, 22.87], [-3.88, 1.96, 22.87], [-1.95, 1.94, 22.95], [-0.01, 7.79, 24.63], [-1.94, 1.82, 24.87], [-0.22, 8.01, 50.59], [-5.09, 3.13, 49.02], [-1.18, 1.19, 49.03], [-0.22, 8.0, 46.9], [-4.12, 9.95, 47.01], [-5.09, 3.14, 44.95], [-1.19, 1.19, 44.95], [-0.22, 8.01, 42.9], [-4.11, 9.95, 42.9], [-5.09, 3.14, 40.86], [-1.19, 1.19, 40.86], [-0.22, 8.01, 38.82], [-4.11, 9.95, 38.82], [-5.09, 3.14, 36.77], [-1.19, 1.19, 36.77], [-0.22, 8.01, 34.73], [-4.11, 9.95, 34.73], [-5.09, 3.14, 32.68], [-1.19, 1.19, 32.68], [-0.19, 8.04, 30.61], [-4.09, 9.99, 30.57], [-5.09, 3.12, 28.59], [-1.22, 1.18, 28.52], [-4.09, 9.85, 27.37], [-6.06, 6.06, 50.59], [0.76, 5.08, 49.02], [-3.13, 7.04, 49.03], [-6.07, 6.06, 46.9], [-2.17, 4.11, 47.01], [0.76, 5.08, 44.95], [-3.14, 7.03, 44.95], [-6.06, 6.06, 42.9], [-2.17, 4.11, 42.9], [0.76, 5.08, 40.86], [-3.14, 7.03, 40.86], [-6.06, 6.06, 38.82], [-2.17, 4.11, 38.82], [0.76, 5.08, 36.77], [-3.14, 7.03, 36.77], [-6.06, 6.06, 34.73], [-2.17, 4.11, 34.73], [0.76, 5.08, 32.68], [-3.14, 7.03, 32.68], [-6.1, 6.02, 30.61], [-2.16, 4.06, 30.58], [0.8, 5.1, 28.73], [-3.12, 6.98, 28.78], [-2.09, 4.16, 27.36]], "largest_force_eV_per_A": 0.042}, "notes_on_the_results": {"warnings": ["CsAu's bare levels, and so the dipole, are those of its partly filled plane, and may be far from a real surface's. So may the line-up, where the crystals hardly bond."]}, "run_times": ["structure search with the learned potential PET-MAD and D3 (168 atoms): 380 s on 16 vCPUs (AMD EPYC).", "r²SCAN+rVV10 potentials and edges of a bulk crystal in our DFT code, 2 runs (2 to 12 atoms): 4 to 9 s each on 16 vCPUs (AMD EPYC).", "HSE06 band edges of a bulk crystal in our DFT code, 2 runs (2 to 12 atoms): 5 to 14 s each on 16 vCPUs (AMD EPYC).", "r²SCAN+rVV10 relaxation of a slab in our DFT code, 5 runs (48 to 168 atoms): 42 to 879 s each on 16 vCPUs (AMD EPYC, Intel Xeon).", "r²SCAN+rVV10 single point of a slab in our DFT code, 2 runs (168 atoms): 267 to 381 s each on 60 vCPUs (AMD EPYC, Intel Xeon).", "r²SCAN+rVV10 single point of a slab in our DFT code, 3 runs (48 to 120 atoms): 83 to 153 s each on 16 vCPUs (AMD EPYC, Intel Xeon)."]}